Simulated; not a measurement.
{"formula": "Y7Rh2S2", "space_group": "Imm2", "property": "Bader charges", "method": {"name": "r²SCAN, with Bader's analysis of the density", "program": "our DFT code", "known_error": "In our tests on over 100 crystals, our DFT code's and VASP's mean charges of an element differed by 0.01 e in the median, and by about 0.3 e at most, in perchlorates, where our DFT code's match a calculation with all the electrons."}, "notes": ["Sites are numbered by element in the order of the structure's list, and are given only where an element's atoms differ by 0.05 e or more.", "A Bader charge is not an oxidation state: in a salt it's usually smaller, and in an alloy it also counts how the atoms share the space.", "Our own script averages the atoms' charges, and gives any maximum of the density on a bond between two like atoms of a non-metal or metalloid to those atoms.", "Electrons between the atoms, as in an electride, count as an atom's unless the density has a maximum there."], "structure": {"cell": {"a": 3.854, "b": 15.021, "c": 9.159}, "sites": [["Y", "2a", 0, 0, 0], ["Y", "4d", 0, 0.1193, 0.3953], ["Y", "4d", 0, 0.3178, 0.6084], ["Y", "4d", 0, 0.366, 0.2395], ["Rh", "4d", 0, 0.2418, 0.9127], ["S", "2a", 0, 0, 0.6422], ["S", "2b", 0, 0.5, 0.7435]], "relaxed_in": "r²SCAN", "starting_structure": "a guess, made by putting other elements into a structure that a learned potential had relaxed, and scaling its cell"}, "values": {"mean_charges_e": {"Y": 1.3, "Rh": -2.9, "S": -1.66}, "charges_of_unlike_sites_e": {"Y1": 0.85, "Y2": 1.49, "Y3": 1.21, "Y4": 1.43}, "mean_basin_volumes_Å3": {"Y": 19.2, "Rh": 36.7, "S": 28.7}}, "ground_state": {"method": "r²SCAN", "program": "our DFT code", "energy_above_hull_meV_per_atom": 65, "magnetic_order": "none"}, "run_times": {"this_property": ["Our DFT code, r²SCAN single point with Bader charges (11 atoms, 400 k-points): 16 s on 16 vCPUs (AMD EPYC)."]}}